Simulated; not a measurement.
{"material": "amorphous Si₅₆Al₂₅Y₁₉ oxynitride with 24% N", "family": "silicate, aluminate and oxynitride glasses", "design": {"Al": 25, "Mg": 0, "Sr": 0, "La": 0, "Y": 19, "Sc": 0, "Ta": 0, "Ti": 0, "nitrogen": 24}, "nominal_atomic_percent": {"Si": 21.63, "Al": 9.65, "Y": 7.34, "O": 46.65, "N": 14.73}, "method": "One small cell of this glass, which a learned potential quenched from the melt. r²SCAN in the DFT code relaxed the atoms without spin, in a cell whose volume the potential had set, and HSE06 was run on the result. A gap lies between a cell's highest filled and lowest empty levels at Γ, so tail and defect states count. The formation energy is from the elements' crystals and O₂ and N₂ molecules, with no correction. The quench is many orders of magnitude faster than any real melt's, and the glass has no hydrogen or pores, so a deposited film may be denser or lighter. This composition may crystallise, unmix or lose nitrogen when it is really melted.", "check_against_measurements": "None of these values has been checked against measurements.", "atoms_in_the_cell": {"Al": 8, "N": 12, "O": 37, "Si": 17, "Y": 6}, "shows_crystalline_order": false, "formation_energy_ev_per_atom": -2.657, "r2scan_gap_ev": 3.924, "hse06_gap_ev": 4.841, "relaxation": {"converged": true, "steps": 6, "energy_change_ev": -0.078, "largest_force_left_ev_per_angstrom": 0.059}, "structure_from_the_learned_potential": {"cubic_cell_side_angstrom": 10.068, "positions_angstrom": {"Al": [[6.212, 1.663, 1.871], [1.365, 9.79, 5.127], [1.4, 3.513, 9.71], [3.998, 0.536, 3.329], [3.166, 2.907, 2.06], [5.419, 3.518, 4.003], [0.322, 8.254, 0.179], [7.862, 3.467, 5.915]], "N": [[4.745, 2.224, 2.813], [9.692, 1.467, 1.714], [1.343, 4.879, 5.45], [9.242, 6.793, 0.533], [0.814, 2.014, 8.809], [1.358, 8.148, 8.626], [8.257, 2.302, 9.379], [6.552, 0.189, 8.058], [8.852, 8.449, 6.935], [0.863, 0.161, 6.814], [5.869, 7.514, 3.732], [10.019, 4.041, 0.689]], "O": [[4.283, 6.397, 1.663], [6.747, 2.681, 4.793], [4.891, 5.486, 8.073], [8.12, 8.977, 4.364], [3.195, 6.473, 4.381], [9.423, 9.437, 9.279], [0.137, 5.629, 2.985], [4.13, 9.308, 2.126], [5.854, 1.229, 0.232], [6.853, 10.034, 2.356], [3.881, 8.133, 9.485], [5.59, 0.051, 4.444], [3.6, 8.164, 6.889], [2.399, 1.297, 2.227], [5.972, 4.901, 3.075], [8.504, 2.008, 6.744], [2.156, 2.61, 6.688], [9.084, 3.776, 4.611], [1.045, 9.113, 1.639], [6.663, 6.93, 1.246], [7.146, 7.853, 9.085], [1.936, 4.67, 8.346], [9.802, 3.928, 7.382], [6.965, 4.771, 6.691], [8.96, 6.365, 5.121], [7.193, 5.207, 9.355], [3.111, 0.342, 8.131], [2.527, 4.092, 3.147], [3.049, 10.068, 4.736], [4.216, 4.282, 5.146], [5.935, 2.983, 8.336], [0.604, 8.236, 4.838], [1.618, 6.389, 1.009], [7.589, 2.757, 1.916], [2.949, 3.617, 0.47], [0.527, 0.612, 3.867], [6.244, 8.179, 6.574]], "Si": [[5.707, 6.373, 2.508], [2.909, 8.663, 8.28], [6.246, 4.589, 8.15], [1.335, 4.053, 6.946], [9.93, 5.179, 4.529], [1.787, 1.295, 7.636], [2.803, 4.886, 4.503], [6.576, 9.029, 3.708], [7.312, 8.763, 7.672], [0.096, 9.09, 7.858], [0.904, 0.604, 2.231], [0.158, 5.62, 1.328], [7.676, 6.604, 10.051], [9.353, 2.438, 8.081], [8.929, 2.681, 0.88], [9.126, 7.985, 5.29], [6.715, 1.641, 8.938]], "Y": [[2.723, 7.669, 2.603], [5.584, 9.025, 0.478], [4.991, 6.536, 5.858], [3.404, 5.799, 9.73], [8.602, 1.631, 3.743], [4.838, 9.977, 6.451]]}}, "structure_relaxed_by_dft": {"cubic_cell_side_angstrom": 10.068, "positions_angstrom": {"Al": [[6.217, 1.689, 1.89], [1.355, 9.79, 5.141], [1.406, 3.511, 9.722], [3.993, 0.53, 3.324], [3.173, 2.902, 2.058], [5.43, 3.519, 4.016], [0.308, 8.262, 0.175], [7.873, 3.462, 5.914]], "N": [[4.744, 2.226, 2.835], [9.699, 1.471, 1.722], [1.354, 4.877, 5.444], [9.236, 6.79, 0.528], [0.82, 2.014, 8.822], [1.349, 8.145, 8.624], [8.256, 2.319, 9.387], [6.542, 0.183, 8.098], [8.839, 8.433, 6.936], [0.837, 0.171, 6.824], [5.867, 7.516, 3.721], [10.031, 4.044, 0.699]], "O": [[4.276, 6.394, 1.655], [6.757, 2.681, 4.792], [4.902, 5.496, 8.07], [8.11, 8.979, 4.38], [3.214, 6.462, 4.367], [9.401, 9.435, 9.266], [0.138, 5.629, 2.982], [4.132, 9.309, 2.109], [5.866, 1.256, 0.25], [6.866, 10.058, 2.381], [3.881, 8.134, 9.47], [5.568, 0.031, 4.459], [3.593, 8.171, 6.874], [2.406, 1.292, 2.22], [5.952, 4.906, 3.078], [8.476, 1.992, 6.769], [2.165, 2.599, 6.685], [9.091, 3.783, 4.621], [1.063, 9.116, 1.626], [6.648, 6.929, 1.231], [7.13, 7.838, 9.076], [1.943, 4.657, 8.35], [9.801, 3.911, 7.366], [6.96, 4.761, 6.686], [8.944, 6.36, 5.108], [7.197, 5.19, 9.353], [3.115, 0.339, 8.109], [2.559, 4.098, 3.143], [3.036, 10.062, 4.73], [4.232, 4.297, 5.166], [5.925, 2.982, 8.327], [0.597, 8.233, 4.867], [1.62, 6.377, 1.009], [7.605, 2.774, 1.924], [2.962, 3.625, 0.471], [0.53, 0.585, 3.851], [6.23, 8.209, 6.581]], "Si": [[5.703, 6.374, 2.501], [2.899, 8.656, 8.27], [6.246, 4.59, 8.139], [1.332, 4.049, 6.942], [9.932, 5.182, 4.523], [1.783, 1.295, 7.643], [2.823, 4.879, 4.502], [6.573, 9.034, 3.721], [7.312, 8.763, 7.683], [0.085, 9.077, 7.857], [0.919, 0.599, 2.224], [0.158, 5.624, 1.319], [7.665, 6.599, 10.042], [9.355, 2.437, 8.087], [8.936, 2.692, 0.884], [9.12, 7.977, 5.292], [6.72, 1.657, 8.948]], "Y": [[2.723, 7.659, 2.59], [5.581, 9.048, 0.444], [5.004, 6.548, 5.842], [3.398, 5.806, 9.723], [8.63, 1.597, 3.724], [4.834, 9.997, 6.465]]}}, "run_times": ["a learned potential's quench at 7 K/ps in LAMMPS, 4 melts to a run, 4 runs (399 to 401 atoms): 3,061 to 3,170 s each on 4 vCPUs (Intel Xeon).", "a learned potential's quench of 6 small cells in LAMMPS (80 atoms): 251 s on 4 vCPUs (AMD EPYC).", "r²SCAN relaxation, 6 runs (80 to 83 atoms): 24 to 38 s each on 16 vCPUs (AMD EPYC, Intel Xeon).", "r²SCAN single point, 6 runs (80 to 83 atoms): 5 to 42 s each on 16 vCPUs (AMD EPYC, Intel Xeon).", "HSE06 single point, 6 runs (80 to 83 atoms): 13 to 46 s each on 16 vCPUs (AMD EPYC, Intel Xeon)."]}